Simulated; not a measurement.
{"formula": "Y4InGe3", "space_group": "Pmm2", "property": "Bader charges", "method": {"name": "r²SCAN, with Bader's analysis of the density", "program": "our DFT code", "known_error": "In our tests on over 100 crystals, our DFT code's and VASP's mean charges of an element differed by 0.01 e in the median, and by about 0.3 e at most, in perchlorates, where our DFT code's match a calculation with all the electrons."}, "notes": ["Sites are numbered by element in the order of the structure's list, and are given only where an element's atoms differ by 0.05 e or more.", "A Bader charge is not an oxidation state: in a salt it's usually smaller, and in an alloy it also counts how the atoms share the space.", "Our own script averages the atoms' charges, and gives any maximum of the density on a bond between two like atoms of a non-metal or metalloid to those atoms.", "Electrons between the atoms, as in an electride, count as an atom's unless the density has a maximum there."], "values": {"mean_charges_e": {"Y": 1.54, "In": -1.35, "Ge": -1.61}, "charges_of_unlike_sites_e": {"Y1": 1.54, "Y2": 1.58, "Y3": 1.55, "Y4": 1.5, "Ge1": -1.56, "Ge2": -1.73, "Ge3": -1.54}, "mean_basin_volumes_Å3": {"Y": 17.5, "In": 32.0, "Ge": 30.2}}, "structure": {"cell": {"a": 4.038, "b": 4.359, "c": 10.944}, "sites": [["Y", "1a", 0, 0, 0], ["Y", "1b", 0, 0.5, 0.4874], ["Y", "1c", 0.5, 0, 0.2678], ["Y", "1d", 0.5, 0.5, 0.7773], ["In", "1a", 0, 0, 0.7108], ["Ge", "1b", 0, 0.5, 0.2167], ["Ge", "1c", 0.5, 0, 0.5398], ["Ge", "1d", 0.5, 0.5, 0.0501]], "relaxed_in": "r²SCAN", "starting_structure": "a guess, made by putting other elements into a structure that a learned potential had relaxed, and scaling its cell"}, "ground_state": {"method": "r²SCAN", "program": "our DFT code", "energy_above_hull_meV_per_atom": 45, "magnetic_order": "none"}, "run_times": {"this_property": ["Our DFT code, r²SCAN single point with Bader charges (8 atoms, 432 k-points): 20 s on 4 vCPUs (AMD EPYC)."]}}